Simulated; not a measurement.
{"material": "Fm-3m PbS(100) on P4₂/mnm GeO₂(100)", "family": "junctions of semiconductors and insulators", "design": {"substrate": "GeO2", "film": "PbS", "fit": 1}, "method": "One abrupt interface between two stoichiometric slabs in vacuum, at 0 K, with the film strained to the substrate. Indices are on the axes of each space group's standard setting. Each crystal was relaxed beforehand in r²SCAN+rVV10 in VASP. The learned potential PET-MAD ranked its faces and endings, and with D3 chose the arrangement, and but for magnetic metals and some other magnets set the film's thinning and inner displacements and each slab's far face, which DFT holds as they are. r²SCAN+rVV10 in our DFT code (PAW, 480 eV, dipole correction) relaxed up to 6 Å on each side of the interface, and the same atoms of each slab alone, for up to three pairs of endings. The values are those of the pair with the highest work of separation less the cost of its two cuts, which is the potential's less what the bare slabs gain in DFT. Band edges are those of the unstrained bulk crystals in HSE06, plus any spin–orbit shift, lined up by the atoms' potentials in each slab's middle, and followed to the interface along any field there. The spin–orbit shifts of PbS are HSE06's own, on that build. They're how far the whole zone's edges move, against the mean potential, when the coupling is turned on. The spin–orbit shifts of GeO₂ are from r²SCAN in VASP.", "check_against_measurements": {"summary": "The valence offsets were compared with published measurements on 103 pairs, whatever face was measured, and the conduction offsets on 40, many of them derived from measured gaps. They were 0.91 and 0.93 eV off (root mean square). Half of the valence offsets were within 0.38 eV, but 19 missed by over 1 eV, and the worst by 3.9 eV. Sorted afterwards, those with a face that is said to be made neutral by a partly filled plane, or with a warning of a field, did no better than predicting no change, and those with a gap of over 6 eV were about 1.2 eV off. The work and the dipole are unchecked. About a fifth of the library was added after this comparison: most of its magnets, ordered alloys and semimetals, every crystal of over 24 atoms, and those with Pr, Nd or a noble gas.", "properties": {"valence offset": {"bar": "missed, with a mean error in a change of 0.92 eV, against a bar of 0.35 and 1.76 for predicting no change", "least_change_taken_as_resolved": "0.95 eV"}, "conduction offset": {"bar": "missed, with a mean error in a change of 0.70 eV, against a bar of 0.35 and 1.42 for predicting no change", "least_change_taken_as_resolved": "0.95 eV"}}}, "known_limit": "Our DFT code often warns that a k-mesh, which is shifted off Γ, lacks the crystal's symmetry. For 107 bulk crystals with that warning, the HSE06 gaps were within 0.1 eV of VASP's. Its effect on the slabs is untested.", "warnings": ["Nothing tests how far the two crystals would react in time, or whether this interface could be grown. Other faces, endings or oxygen contents can give very different values."], "caution": "Some of these results are doubtful; see the notes after them.", "substrate": {"formula": "GeO2", "space_group": "P4_2/mnm", "lattice_lengths_A": [4.4, 4.4, 2.875], "face": "(100)", "cells_in_the_ending": 1, "outer_planes_before_relaxing": "O, Ge at 0.9 Å, O at 1.7 Å, O at 2.2 Å", "on_the_relaxed_bare_face": "each element's outermost atom lies at a depth of 0.0 Å for O and 1.0 Å for Ge", "hse06_gap_eV": 3.75, "r2scan_rvv10_gap_without_spin_orbit_coupling_eV": 2.51, "spin_orbit_coupling_included": true, "bare_ionisation_energy_eV": 9.57, "bare_electron_affinity_eV": 5.82}, "film": {"formula": "PbS", "space_group": "Fm-3m", "lattice_lengths_A": [5.944, 5.944, 5.944], "face": "(100)", "cells_in_the_ending": 1, "outer_planes_before_relaxing": "PbS, PbS at 3.0 Å", "on_the_relaxed_bare_face": "each element's outermost atom lies at a depth of 0.0 Å for Pb and 0.1 Å for S", "note": "The lattice lengths are the unstrained crystal's, and the bare levels the strained film's.", "hse06_gap_eV": 0.3, "r2scan_rvv10_gap_without_spin_orbit_coupling_eV": 0.59, "spin_orbit_coupling_included": true, "bare_ionisation_energy_eV": 4.27, "bare_electron_affinity_eV": 3.97}, "fit": "3 cells of PbS(100) on 4 of GeO₂(100), with [001] along [001], in 50.6 Å² and 144 atoms; the film is strained by −1.3% and −3.3% in the plane and +0.8% along its normal", "values": {"valence_offset_eV": 4.04, "conduction_offset_eV": 0.59, "work_of_separation_J_per_m2": 0.4, "shortest_distance_across_A": 3.13, "interface_dipole_eV": -1.26, "alignment": "a broken gap (type III), with the lower conduction edge in GeO₂ and the higher valence edge in PbS"}, "standard_errors": {"valence_offset_eV": 0.2, "conduction_offset_eV": 0.2, "interface_dipole_eV": 0.2}, "definitions": {"valence_offset_eV": "The film's valence edge less the substrate's.", "conduction_offset_eV": "The film's conduction edge less the substrate's.", "work_of_separation_J_per_m2": "The energy to part the interface into two relaxed slabs, with the film still strained.", "shortest_distance_across_A": "The shortest distance between an atom of the substrate and one of the film.", "interface_dipole_eV": "How far joining raises the film's levels against the substrate's, from where a common vacuum level puts them.", "standard_errors": "Rough allowances for tied endings, a field in a slab, charge in r²SCAN's bands or a semimetal's gap on the k-mesh. They aren't statistical, and leave out the method's own error."}, "search": ["the learned potential PET-MAD, with D3's dispersion, relaxed 32 placings, and has a work of separation of 0.57 J/m² for this one", "GeO₂ ends, before relaxing and in one cell of its face, in O, Ge at 0.9 Å, O at 1.7 Å, O at 2.2 Å", "PbS ends, before relaxing and in one cell of its face, in PbS, PbS at 3.0 Å"], "other_endings": [], "bonding": "shortest distance across 3.13 Å (Pb–O, the film's atom first); contacts within 1.17 times their covalent radii and 0.7 Å of both atoms' shortest: none", "structure": {"cell_A": [[-5.751, 0.0, 0.0], [-2.875, -8.799, 0.0], [0.0, 0.0, 56.0]], "symbols": "O Ge O O Ge O O Ge O O Ge O O Ge O O Ge O O Ge O O Ge O O Ge O O Ge O O Ge O O Ge O O Ge O O Ge O O Ge O O Ge O O Ge O O Ge O O Ge O O Ge O O Ge O O Ge O O Ge O O Ge O O Ge O O Ge O O Ge O O Ge O O Ge O O Ge O O Ge O O Ge O Pb S Pb S Pb S Pb S Pb S Pb S Pb S Pb S Pb S Pb S Pb S Pb S Pb S Pb S Pb S Pb S Pb S Pb S Pb S Pb S Pb S Pb S Pb S Pb S", "substrate_atoms": 96, "positions_from_the_learned_potential_A": [[-5.75, -2.8, 7.46], [-4.31, -2.27, 8.43], [-5.75, -1.2, 9.2], [-4.31, -3.48, 9.82], [-5.75, -4.4, 10.63], [-4.31, -0.85, 11.48], [-5.75, -3.05, 11.98], [-4.31, -2.2, 12.84], [-5.75, -1.34, 13.69], [-4.31, -3.54, 14.18], [-5.75, -4.4, 15.03], [-4.31, -0.86, 15.89], [-5.75, -3.06, 16.38], [-4.31, -2.2, 17.23], [-5.75, -1.34, 18.09], [-4.31, -3.54, 18.58], [-5.75, -4.4, 19.43], [-4.31, -0.84, 20.32], [-5.75, -3.06, 20.83], [-4.31, -2.19, 21.63], [-5.75, -1.29, 22.5], [-4.31, -3.39, 23.09], [-5.75, -4.45, 23.79], [-4.29, -0.56, 24.85], [-2.88, -2.8, 7.46], [-1.44, -2.27, 8.43], [-2.88, -1.2, 9.2], [-1.44, -3.48, 9.82], [-2.88, -4.4, 10.63], [-1.44, -0.85, 11.48], [-2.88, -3.05, 11.98], [-1.44, -2.2, 12.84], [-2.88, -1.34, 13.69], [-1.44, -3.54, 14.18], [-2.88, -4.4, 15.03], [-1.44, -0.86, 15.89], [-2.88, -3.06, 16.38], [-1.44, -2.2, 17.23], [-2.88, -1.34, 18.09], [-1.44, -3.54, 18.58], [-2.88, -4.4, 19.43], [-1.44, -0.84, 20.32], [-2.87, -3.05, 20.82], [-1.44, -2.19, 21.63], [-2.87, -1.28, 22.49], [-1.44, -3.39, 23.09], [-2.87, -4.47, 23.84], [-1.45, -0.55, 24.85], [-5.75, -7.2, 7.46], [-4.31, -6.67, 8.43], [-5.75, -5.6, 9.2], [-4.31, -7.88, 9.82], [-5.75, -8.8, 10.63], [-4.31, -5.25, 11.48], [-5.75, -7.45, 11.98], [-4.31, -6.6, 12.84], [-5.75, -5.74, 13.69], [-4.31, -7.94, 14.18], [-2.88, 0.0, 15.03], [-4.31, -5.26, 15.89], [-5.75, -7.46, 16.38], [-4.31, -6.6, 17.23], [-5.75, -5.74, 18.09], [-4.31, -7.94, 18.58], [-2.88, 0.0, 19.43], [-4.31, -5.24, 20.32], [-5.75, -7.46, 20.82], [-4.31, -6.59, 21.62], [-5.75, -5.69, 22.48], [-4.31, -7.78, 23.08], [-2.87, -0.03, 23.81], [-4.33, -4.97, 24.85], [-2.88, -7.2, 7.46], [-7.19, -6.67, 8.43], [-2.88, -5.6, 9.2], [-7.19, -7.88, 9.82], [-2.88, -8.8, 10.63], [-7.19, -5.25, 11.48], [-2.88, -7.45, 11.98], [-7.19, -6.6, 12.84], [-2.88, -5.74, 13.69], [-7.19, -7.94, 14.18], [0.0, 0.0, 15.03], [-7.19, -5.26, 15.89], [-2.88, -7.46, 16.38], [-7.19, -6.6, 17.23], [-2.88, -5.74, 18.09], [-7.19, -7.94, 18.58], [0.0, 0.0, 19.43], [-7.19, -5.24, 20.32], [-2.87, -7.45, 20.82], [-7.19, -6.59, 21.62], [-2.87, -5.68, 22.5], [-7.19, -7.78, 23.09], [-5.75, -0.07, 23.83], [-7.16, -4.96, 24.85], [-5.78, -1.51, 48.54], [-2.9, -1.51, 48.45], [-2.9, -1.5, 45.66], [-5.77, -1.51, 45.73], [-5.78, -1.5, 42.55], [-2.9, -1.5, 42.55], [-2.9, -1.5, 39.56], [-5.78, -1.5, 39.56], [-5.78, -1.5, 36.56], [-2.9, -1.5, 36.56], [-2.9, -1.5, 33.56], [-5.78, -1.5, 33.56], [-5.78, -1.53, 30.43], [-2.9, -1.5, 30.44], [-2.91, -1.45, 27.43], [-5.77, -1.54, 27.74], [-2.9, -4.44, 48.54], [-5.78, -4.44, 48.45], [-5.78, -4.44, 45.66], [-2.9, -4.44, 45.73], [-2.9, -4.43, 42.55], [-5.78, -4.43, 42.55], [-5.78, -4.43, 39.56], [-2.9, -4.43, 39.56], [-2.9, -4.43, 36.56], [-5.78, -4.43, 36.56], [-5.78, -4.43, 33.56], [-2.9, -4.43, 33.56], [-2.9, -4.41, 30.47], [-5.78, -4.45, 30.48], [-5.78, -4.46, 27.51], [-2.9, -4.43, 27.78], [-5.78, -7.38, 48.54], [-2.9, -7.38, 48.45], [-2.9, -7.37, 45.66], [-5.77, -7.37, 45.73], [-5.78, -7.37, 42.55], [-2.9, -7.37, 42.55], [-2.9, -7.37, 39.56], [-5.78, -7.37, 39.56], [-5.78, -7.37, 36.56], [-2.9, -7.37, 36.56], [-2.9, -7.37, 33.56], [-5.78, -7.37, 33.56], [-5.78, -7.38, 30.45], [-2.9, -7.37, 30.39], [-2.91, -7.34, 27.54], [-5.78, -7.38, 27.69]], "relaxed_positions_A": [[-5.75, -2.8, 7.46], [-4.31, -2.27, 8.43], [-5.75, -1.2, 9.2], [-4.31, -3.48, 9.82], [-5.75, -4.4, 10.63], [-4.31, -0.85, 11.48], [-5.75, -3.05, 11.98], [-4.31, -2.2, 12.84], [-5.75, -1.34, 13.69], [-4.31, -3.54, 14.18], [-5.75, -4.4, 15.03], [-4.31, -0.86, 15.89], [-5.75, -3.06, 16.38], [-4.31, -2.2, 17.23], [-5.75, -1.34, 18.09], [-4.31, -3.54, 18.58], [-5.75, -4.4, 19.43], [-4.31, -0.86, 20.29], [-5.75, -3.06, 20.81], [-4.31, -2.19, 21.64], [-5.75, -1.28, 22.47], [-4.31, -3.4, 23.08], [-5.75, -4.47, 23.81], [-4.3, -0.6, 24.82], [-2.88, -2.8, 7.46], [-1.44, -2.27, 8.43], [-2.88, -1.2, 9.2], [-1.44, -3.48, 9.82], [-2.88, -4.4, 10.63], [-1.44, -0.85, 11.48], [-2.88, -3.05, 11.98], [-1.44, -2.2, 12.84], [-2.88, -1.34, 13.69], [-1.44, -3.54, 14.18], [-2.88, -4.4, 15.03], [-1.44, -0.86, 15.89], [-2.88, -3.06, 16.38], [-1.44, -2.2, 17.23], [-2.88, -1.34, 18.09], [-1.44, -3.54, 18.58], [-2.88, -4.4, 19.43], [-1.44, -0.86, 20.29], [-2.88, -3.06, 20.8], [-1.44, -2.19, 21.64], [-2.88, -1.28, 22.47], [-1.44, -3.4, 23.08], [-2.88, -4.48, 23.85], [-1.45, -0.6, 24.83], [-5.75, -7.2, 7.46], [-4.31, -6.67, 8.43], [-5.75, -5.6, 9.2], [-4.31, -7.88, 9.82], [-5.75, -8.8, 10.63], [-4.31, -5.25, 11.48], [-5.75, -7.45, 11.98], [-4.31, -6.6, 12.84], [-5.75, -5.74, 13.69], [-4.31, -7.94, 14.18], [-2.88, 0.0, 15.03], [-4.31, -5.26, 15.89], [-5.75, -7.46, 16.38], [-4.31, -6.6, 17.23], [-5.75, -5.74, 18.09], [-4.31, -7.94, 18.58], [-2.88, 0.0, 19.43], [-4.31, -5.26, 20.29], [-5.75, -7.46, 20.8], [-4.31, -6.6, 21.63], [-5.75, -5.68, 22.45], [-4.31, -7.79, 23.07], [-2.88, -0.05, 23.83], [-4.33, -5.01, 24.82], [-2.88, -7.2, 7.46], [-7.19, -6.67, 8.43], [-2.88, -5.6, 9.2], [-7.19, -7.88, 9.82], [-2.88, -8.8, 10.63], [-7.19, -5.25, 11.48], [-2.88, -7.45, 11.98], [-7.19, -6.6, 12.84], [-2.88, -5.74, 13.69], [-7.19, -7.94, 14.18], [0.0, 0.0, 15.03], [-7.19, -5.26, 15.89], [-2.88, -7.46, 16.38], [-7.19, -6.6, 17.23], [-2.88, -5.74, 18.09], [-7.19, -7.94, 18.58], [0.0, 0.0, 19.43], [-7.19, -5.26, 20.29], [-2.87, -7.46, 20.8], [-7.19, -6.6, 21.64], [-2.88, -5.68, 22.47], [-7.19, -7.79, 23.08], [-5.75, -0.08, 23.85], [-7.17, -5.01, 24.82], [-5.77, -1.53, 48.49], [-2.89, -1.53, 48.4], [-2.89, -1.52, 45.61], [-5.76, -1.52, 45.68], [-5.77, -1.52, 42.5], [-2.89, -1.52, 42.5], [-2.89, -1.52, 39.51], [-5.77, -1.52, 39.51], [-5.77, -1.52, 36.51], [-2.89, -1.52, 36.51], [-2.89, -1.52, 33.51], [-5.77, -1.52, 33.51], [-5.77, -1.52, 30.43], [-2.89, -1.51, 30.41], [-2.89, -1.48, 27.49], [-5.76, -1.54, 27.69], [-2.9, -4.46, 48.49], [-5.77, -4.46, 48.4], [-5.77, -4.45, 45.61], [-2.89, -4.46, 45.68], [-2.89, -4.45, 42.5], [-5.77, -4.45, 42.5], [-5.77, -4.45, 39.51], [-2.89, -4.45, 39.51], [-2.89, -4.45, 36.51], [-5.77, -4.45, 36.51], [-5.77, -4.45, 33.51], [-2.89, -4.45, 33.51], [-2.89, -4.44, 30.46], [-5.77, -4.46, 30.45], [-5.77, -4.47, 27.57], [-2.89, -4.45, 27.72], [-5.77, -7.4, 48.49], [-2.89, -7.4, 48.4], [-2.89, -7.39, 45.61], [-5.76, -7.39, 45.68], [-5.77, -7.38, 42.5], [-2.89, -7.38, 42.5], [-2.89, -7.38, 39.51], [-5.77, -7.38, 39.51], [-5.77, -7.38, 36.51], [-2.89, -7.38, 36.51], [-2.89, -7.38, 33.51], [-5.77, -7.38, 33.51], [-5.77, -7.39, 30.43], [-2.89, -7.38, 30.34], [-2.89, -7.36, 27.49], [-5.77, -7.39, 27.61]], "largest_force_eV_per_A": 0.03}, "notes_on_the_results": {"warnings": ["The slab of GeO₂ carries a field, by which its levels are put 0.18 eV lower at the interface than in its middle. The values are less sure for that.", "Spin–orbit coupling may close or invert PbS's gap, so its edges may be out by a few tenths of an eV.", "In r²SCAN's narrower gaps the two crystals' bands overlap, so charge that passes between them may make the offsets too small.", "The comparison with measurements had no search of the whole zone, and took every spin–orbit shift from r²SCAN, so it doesn't test how the edges of PbS are found here."]}, "run_times": ["structure search with the learned potential PET-MAD and D3 (144 atoms): 374 s on 16 vCPUs (AMD EPYC).", "r²SCAN+rVV10 potentials and edges of a bulk crystal in our DFT code, 2 runs (2 to 6 atoms): 4 to 5 s each on 16 vCPUs (AMD EPYC).", "HSE06 band edges of a bulk crystal in our DFT code, 2 runs (2 to 6 atoms): 5 to 8 s each on 16 vCPUs (AMD EPYC).", "r²SCAN+rVV10 relaxation of a slab in our DFT code, 3 runs (48 to 144 atoms): 43 to 543 s each on 16 vCPUs (Intel Xeon).", "r²SCAN+rVV10 single point of a slab in our DFT code, 3 runs (48 to 144 atoms): 89 to 322 s each on 16 vCPUs (Intel Xeon).", "HSE06 band edges of GeO₂, at listed points and over the zone, in our DFT code (6 atoms): 7 s on 16 vCPUs (AMD EPYC).", "HSE06 band edges of PbS, at listed points and over the zone, in our DFT code (2 atoms): 9 s on 16 vCPUs (AMD EPYC).", "HSE06 band edges of PbS over the zone, without and with spin–orbit coupling, each started from r²SCAN, in our DFT code (2 atoms): 54 s on 16 vCPUs (Intel Xeon)."]}